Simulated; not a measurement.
{"series": "Reactions of RuOF4 in the gas: abstraction at Ru–F", "what_changes": "the other molecule", "about": "These values are gathered from the members' own records, and the series may have further members that aren't given here. A pair of members is compared in the methods that have both. The methods disagree on it if two put it in opposite orders, each by more than any stated margin, and it's otherwise too close to tell if one is within that margin. Signs are counted likewise. A percentage is null where the mean size is within the margin. Agreement between methods doesn't show that they're right.", "quantities": [{"quantity": "the reaction's enthalpy at 298 K, in kJ/mol", "methods_and_checks": ["Single points in def2-TZVPD in PySCF, on ωB97X-D3(BJ) structures (or in a few cases ωB97X-V's) that the learned potential OrbMol-v2 proposed, with harmonic thermal terms. Each is one reaction of free molecules in the gas, which was listed by rule, and the pair may react faster in another way. Against measurements on small molecules, ωB97M-V missed three of our five marks. Its reaction enthalpies are off by 7 kJ/mol on average (8%) in 27 cases with no transition metal, which passed, and by 20 (24%) in 14 with one, which missed. Its 16 rates of abstraction are off threefold on average, which passed. Its 12 other rates are off twentyfold, and their changes between like cases by 106%, which missed. The worst are its only two of transition metals: Ti(NMe2)4 with NH3 is ten million times too slow, for no known reason, and Fe(CO)4 with H2, which changes spin, 20,000 times too fast. Its 20 activation energies are off by 7 kJ/mol (42%), which missed. In that order CCSD(T), which lacks that Ti case, is off by 6%, 16%, elevenfold, eightfold and 21%. Four more cases have no calculated rate. Nearly all the rates are of silanes and germanes, and none is of Mo, W, Ru, Rh or Ir, nor of an exchange between centres, a silylation, an addition to an oxo or a transfer of O."], "members": [{"member": "RuOF4 + CH3 → RuOF3 + CH3F", "ωB97M-V": -195.4, "PW6B95-D3(BJ)": -189.9, "PBE0-D3(BJ)": -177.6, "r²SCAN-D4": -117.5}, {"member": "RuOF4 + GeH3 → RuOF3 + GeH3F", "ωB97M-V": -258.9, "PW6B95-D3(BJ)": -251.8, "PBE0-D3(BJ)": -238.9, "r²SCAN-D4": -193.7}, {"member": "RuOF4 + H → RuOF3 + HF", "ωB97M-V": -292.4, "PW6B95-D3(BJ)": -283.2, "PBE0-D3(BJ)": -273.5, "r²SCAN-D4": -227.7}, {"member": "RuOF4 + SiCl3 → RuOF3 + SiCl3F", "ωB97M-V": -378.8, "PW6B95-D3(BJ)": -355.8, "PBE0-D3(BJ)": -342.2, "r²SCAN-D4": -300.9}, {"member": "RuOF4 + SiH3 → RuOF3 + SiH3F", "ωB97M-V": -361.1, "PW6B95-D3(BJ)": -346.0, "PBE0-D3(BJ)": -328.1, "r²SCAN-D4": -283.8}], "agreement": {"margin": 4.0, "all methods": {"on_each_member's_sign": {"agree": 5, "disagree": 0}, "on_each_pair's_order": {"agree": 10, "disagree": 0}}, "PW6B95-D3(BJ) against ωB97M-V": {"on_each_member's_sign": {"agree": 5, "disagree": 0}, "on_each_pair's_order": {"agree": 10, "disagree": 0}, "mean_difference": 12.0, "mean_absolute_difference_as_percent_of_the_mean_size": 4.0, "mean_absolute_difference_in_changes_between_members_as_percent_of_their_mean_size": 9.2}, "PBE0-D3(BJ) against ωB97M-V": {"on_each_member's_sign": {"agree": 5, "disagree": 0}, "on_each_pair's_order": {"agree": 10, "disagree": 0}, "mean_difference": 25.3, "mean_absolute_difference_as_percent_of_the_mean_size": 8.5, "mean_absolute_difference_in_changes_between_members_as_percent_of_their_mean_size": 11.0}, "r²SCAN-D4 against ωB97M-V": {"on_each_member's_sign": {"agree": 5, "disagree": 0}, "on_each_pair's_order": {"agree": 10, "disagree": 0}, "mean_difference": 72.6, "mean_absolute_difference_as_percent_of_the_mean_size": 24.4, "mean_absolute_difference_in_changes_between_members_as_percent_of_their_mean_size": 8.3}}}]}